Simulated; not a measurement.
{"film": "amorphous In–Zn oxide (In:Zn = 1:5)", "defect": "an added H₂ molecule", "series": "H₂ molecules in amorphous In–Zn oxide (In:Zn = 1:5), from site to site", "method": "Plane-wave PAW DFT in our DFT code, at the one k-point (¼, ¼, ¼) and at the film's own fixed lattice. r²SCAN found the structures, with the middle of a smooth cutoff at 330 eV in the searches and then at 540 eV. HSE06, DD-PBE0 and HISS are single points at those structures, at 510 eV. DD-PBE0 has 1/ε∞ = 0.253 of exact exchange, by the film's calculated ε∞, and HISS is a double range-separated hybrid. An even number of electrons was relaxed without spin, and then tested for a lower magnetic state in r²SCAN, but in the hybrids only at saddles with a narrow gap. \"HSE06, relaxed\" is no single point, but has each structure converged again in HSE06. At each charge DFT relaxed starting structures about the site, and for a full shell that stayed there a learned potential proposed more. The lowest form at the site was taken, which needn't be the lowest in the cell. Where hops were searched, it then settled, step by step, into any lower minimum that it reaches with its electrons kept, either over less than 0.2 eV or, if that minimum is no hop away, by a way no higher than its lowest hop. Values are for the settled form unless they say otherwise. Only intact H₂ was searched, and a split pair may lie lower. Its turning is treated as a harmonic vibration, which is crude in a wide void. A hop moves an O or H by over 1.5 Å to another site, or changes what an H is bonded to. It keeps any trapped electrons at every minimum and saddle on its way, and in r²SCAN has a barrier back of at least 0.15 eV. Its barrier is r²SCAN's highest saddle over the start, with no zero-point energy or correction for images. Where it has several, those within 0.1 eV of that one were tested too, and some lower ones, as where its prefactor is large. Its rate adds the waiting time over any of them that lengthens the wait by a quarter or more in some method. An untested one may still be the slowest. A rate is along that one way, and counts no time in any minimum but the start. A hop's end may fall further. A single hop may be undone, so these aren't the activation energies of diffusion. Climbing-image nudged elastic bands (NEBs) ran towards the likeliest neighbouring minima. A saddle was sought at each hump, and any that converged was relaxed down both sides, until saddles, or NEBs with no hump, joined the two ends, or a few rounds had run. The lowest hops found are given, with each sort of end in turn. Rates are from harmonic transition-state theory with quantum modes and no thermal expansion, times Skodje and Truhlar's tunnelling factor for a parabolic barrier. A prefactor is one saddle's rate divided by exp(−barrier/kT), so it includes the zero-point energy, which the barrier leaves out. Every method's rate has r²SCAN's prefactor, in which any other mode within 15 cm⁻¹ of zero counts as 15. The modes are the whole cell's, at the lower cutoff. Structures and charges are r²SCAN's. In, Ga and Zn count as bonded to O within 2.65, 2.35 and 2.5 Å, and to H within 2.45, 2.2 and 2.25. A bond to O is broken or made if it passes that by 0.15 Å on both sides. Coordinates are in Å from the O, the vacant site, the H or the middle of two H.", "film's_making": "The film is modelled by 6 cubic, periodic and stoichiometric cells of 150 atoms, with no surface and no hydrogen of their own. A learned potential cooled each from a melt, at 30 K/ps from 1,900 to 700 K, at no pressure. Most compositions were cooled more slowly, but those like this one then tend to crystallise. 2 more of this film's cells were dropped for beginning to crystallise. r²SCAN relaxed the cells to zero pressure, though a cube keeps a shear stress of about 1 GPa, and aged them: it put a vacancy (neutral, and +2) or a proton at each O, or a hydride beside each metal atom, relaxed, undid that and relaxed again, and kept any form that was over 0.04 eV lower with no O–O or metal–metal bond. A wider search can still find lower ones. A sputtered or ALD film isn't made so, and its structure may differ.", "known_errors": "At 34 sites r²SCAN's search was repeated with twice the effort and another seed. Of their 50 lowest barriers, 37 stayed within 0.05 eV. The rest moved by a median of 24%, and three several-fold, mostly as the defect began in another form. At the full cutoff and with opposite finite differences, 12 hops' r²SCAN prefactors moved by 0.08 of a decade (root mean square; 20%), but the harmonic approximation itself wasn't tested. Converged again in cells eight times as large, in r²SCAN at the lower cutoff, 61 barriers moved by 0.10 eV (root mean square; 12% of their mean), and most where the defect rearranges the film widely. Nine more had saddles whose filled level lay over r²SCAN's conduction edge or within 0.3 eV of it, and at least four of those ionised. Even with their electrons kept at the defect, the nine fell by 25% on average (17% in HSE06 at those structures), and two by over 75%. At the same structures, 31 r²SCAN barriers differed in VASP by 0.05 eV (root mean square; 6%). Against the RPA at the same structures, 36 barriers of defects with H were on average 12% lower in r²SCAN, and 7 to 8% in HSE06 and DD-PBE0, while HISS's scattered by 12%. For 24 of bare vacancies, the root mean square difference was 5% in HSE06 and DD-PBE0, 10% in r²SCAN and 14% in HISS.", "lab_check": "We found no measured barrier or rate that is known to be this defect's, so these values are unchecked. Models of films' anneals and transistors' drift that were built on like calculations have missed their tests against measurements.", "cell": {"atoms": "In12 Zn60 O78", "side_Å": 12.24, "film's_density_g/cm³": 5.92}, "site": "cell 2, site 92, an O that was chosen beside its cell's widest void", "charges": [{"charge": "0", "start": {"hydrogen_is": "H₂", "hydrogen": [{"nearest_O_Å": 2.057, "other_H_Å": 0.747, "Bader_charge_e": -0.02}, {"nearest_O_Å": 2.059, "other_H_Å": 0.747, "Bader_charge_e": -0.02}]}, "search": "33 relaxations at neighbouring places, 30 NEBs and 34 saddles", "hops": [{"hop": "from H₂ to one H on metal and a hydroxyl", "saddles_on_the_way": 1, "H_moves_Å": [0.18, 1.74], "film's_change": {"furthest_move": "O by 1.23 Å", "move_over_0.5_Å": "4 O", "bonds_broken": "1 In–O and 4 Zn–O", "bonds_made": "1 In–O and 1 Zn–O"}, "saddle": {"its_unstable_mode_moves_most": "H", "hydrogen": [{"nearest_O_Å": 1.301, "next_O_Å": 2.59, "between_those_O_Å": 3.07, "nearest_O's_metals": "Zn at 1.96 Å (4 O), Zn at 2.03 Å (4 O), In at 2.06 Å (5 O)", "other_H_Å": 0.934, "Bader_charge_e": 0.36}, {"nearest_O_Å": 2.227, "its_metals": "Zn at 1.94 Å (4 O), Zn at 2.17 Å (4 O)", "other_H_Å": 0.934, "Bader_charge_e": -0.39}], "atoms_within_3.5_Å_of_the_moving_H_xyz": "H 0.00 0.00 0.00; H 0.38 0.60 -0.61; O -0.54 -0.98 0.67; Zn 0.07 -2.09 -0.92; Zn -0.59 0.94 -2.25; Zn 2.49 0.08 -0.64; O -2.15 0.95 -1.09; In -2.51 -0.69 0.16; O 1.93 -1.75 -0.43; O -0.47 -1.01 -2.51; O 2.09 1.82 0.37; Zn -0.07 -1.14 2.57; Zn 0.84 1.98 1.95; Zn -2.11 2.28 0.55; O -0.36 3.04 0.81; O -2.66 0.84 1.77; O 0.88 0.52 3.21; In 1.00 3.23 -0.81", "imaginary_wavenumber_cm⁻¹": 619}, "end": {"hydrogen_is": "one H on metal and a hydroxyl", "hydrogen": [{"nearest_O_Å": 0.97, "next_O_Å": 2.76, "between_those_O_Å": 3.08, "nearest_O's_metals": "Zn at 2.08 Å (4 O), In at 2.13 Å (5 O), Zn at 2.16 Å (4 O)", "other_H_Å": 2.325, "Bader_charge_e": 0.57}, {"nearest_O_Å": 2.376, "its_metals": "Zn at 1.59 Å (3 O), In at 1.95 Å (5 O)", "other_H_Å": 2.325, "Bader_charge_e": -0.44}]}, "end_over_the_start_eV": {"r²SCAN": 0.01, "HSE06": -0.15, "DD-PBE0": -0.16, "HISS": -0.35, "HSE06, relaxed": -0.15}, "barrier_eV": {"r²SCAN": 0.5, "HSE06": 0.48, "DD-PBE0": 0.48, "HISS": 0.49, "HSE06, relaxed": 0.47}, "barrier's_range_across_methods": {"eV": 0.02, "percent_of_their_mean": 5}, "zero-point_change_eV": 0.0, "rates": {"100 °C": {"prefactor_THz": 1.9, "log10_of_the_rate_per_second": {"r²SCAN": 5.6, "HSE06": 5.8, "DD-PBE0": 5.8, "HISS": 5.6, "HSE06, relaxed": 5.9}, "range_in_decades": 0.3, "H's_rate_over_D's": 2.3}, "250 °C": {"prefactor_THz": 1.1, "log10_of_the_rate_per_second": {"r²SCAN": 7.3, "HSE06": 7.5, "DD-PBE0": 7.4, "HISS": 7.3, "HSE06, relaxed": 7.5}, "range_in_decades": 0.2, "H's_rate_over_D's": 2.1}, "400 °C": {"prefactor_THz": 0.81, "log10_of_the_rate_per_second": {"r²SCAN": 8.2, "HSE06": 8.3, "DD-PBE0": 8.3, "HISS": 8.2, "HSE06, relaxed": 8.4}, "range_in_decades": 0.2, "H's_rate_over_D's": 1.9}}}, {"hop": "from H₂ to one H on metal and a hydroxyl", "saddles_on_the_way": 1, "H_moves_Å": [2.21, 1.14], "film's_change": {"furthest_move": "O by 0.63 Å", "move_over_0.5_Å": "1 O", "bonds_broken": "1 Zn–O"}, "saddle": {"its_unstable_mode_moves_most": "H", "hydrogen": [{"nearest_O_Å": 1.385, "next_O_Å": 2.79, "between_those_O_Å": 3.24, "nearest_O's_metals": "Zn at 1.93 Å (4 O), Zn at 1.99 Å (4 O), In at 2.12 Å (5 O)", "its_metals": "Zn at 1.98 Å (3 O)", "other_H_Å": 0.884, "Bader_charge_e": 0.29}, {"nearest_O_Å": 2.264, "its_metals": "Zn at 1.88 Å (3 O)", "other_H_Å": 0.884, "Bader_charge_e": -0.32}], "atoms_within_3.5_Å_of_the_moving_H_xyz": "H 0.00 0.00 0.00; H -0.42 -0.62 -0.48; O 0.60 1.09 0.62; Zn 1.33 -1.19 -0.85; In -0.43 2.37 -0.72; Zn -0.68 1.21 2.14; O -0.25 1.20 -2.51; O 0.55 -2.84 -0.34; Zn 2.49 1.22 0.91; O 2.91 -0.59 0.08; O -1.81 2.22 0.89; Zn -1.96 0.05 -2.30; Zn -1.31 -2.91 -0.85; O -0.51 -0.36 3.25; O 1.43 -1.18 -2.84", "imaginary_wavenumber_cm⁻¹": 573}, "end": {"hydrogen_is": "one H on metal and a hydroxyl", "hydrogen": [{"nearest_O_Å": 0.996, "next_O_Å": 2.66, "between_those_O_Å": 2.93, "nearest_O's_metals": "Zn at 1.97 Å (4 O), Zn at 2.06 Å (4 O), In at 2.19 Å (5 O)", "other_H_Å": 1.417, "Bader_charge_e": 0.54}, {"nearest_O_Å": 2.356, "its_metals": "Zn at 1.66 Å (3 O)", "other_H_Å": 1.417, "Bader_charge_e": -0.46}]}, "end_over_the_start_eV": {"r²SCAN": 0.27, "HSE06": 0.21, "DD-PBE0": 0.21, "HISS": 0.16, "HSE06, relaxed": 0.21}, "barrier_eV": {"r²SCAN": 0.61, "HSE06": 0.59, "DD-PBE0": 0.6, "HISS": 0.58, "HSE06, relaxed": 0.59}, "barrier's_range_across_methods": {"eV": 0.03, "percent_of_their_mean": 5}, "zero-point_change_eV": 0.02, "rates": {"100 °C": {"prefactor_THz": 1.6, "log10_of_the_rate_per_second": {"r²SCAN": 4.0, "HSE06": 4.2, "DD-PBE0": 4.1, "HISS": 4.4, "HSE06, relaxed": 4.2}, "range_in_decades": 0.4, "H's_rate_over_D's": 2.1}, "250 °C": {"prefactor_THz": 1.2, "log10_of_the_rate_per_second": {"r²SCAN": 6.2, "HSE06": 6.3, "DD-PBE0": 6.3, "HISS": 6.5, "HSE06, relaxed": 6.3}, "range_in_decades": 0.3, "H's_rate_over_D's": 2.0}, "400 °C": {"prefactor_THz": 0.95, "log10_of_the_rate_per_second": {"r²SCAN": 7.4, "HSE06": 7.5, "DD-PBE0": 7.5, "HISS": 7.6, "HSE06, relaxed": 7.5}, "range_in_decades": 0.2, "H's_rate_over_D's": 1.9}}}, {"hop": "H₂ moves to another place", "saddles_on_the_way": 1, "H_moves_Å": [3.97, 3.87], "film's_change": {"furthest_move": "O by 0.12 Å"}, "saddle": {"its_unstable_mode_moves_most": "H", "hydrogen": [{"nearest_O_Å": 1.724, "its_metals": "Zn at 2.21 Å (4 O)", "other_H_Å": 0.756, "Bader_charge_e": 0.08}, {"nearest_O_Å": 1.865, "its_metals": "Zn at 1.91 Å (4 O), Zn at 2.11 Å (4 O)", "other_H_Å": 0.756, "Bader_charge_e": -0.12}], "atoms_within_3.5_Å_of_the_moving_H_xyz": "H 0.00 0.00 0.00; H -0.63 0.08 -0.41; O 1.58 -0.36 0.92; Zn 1.45 1.19 -0.37; Zn 0.54 -2.02 0.32; O -2.34 0.04 -0.64; Zn -2.02 -0.31 1.40; O 0.16 2.24 -1.53; O -0.86 -2.05 1.66; Zn -1.62 1.52 -1.77; O -0.37 -2.51 -1.40; O -0.80 0.55 2.89; In 1.31 0.21 2.95; O 1.42 2.83 0.80; In -2.03 -1.55 -2.14; O 2.50 0.82 -2.05", "imaginary_wavenumber_cm⁻¹": 335}, "end": {"hydrogen_is": "H₂", "hydrogen": [{"nearest_O_Å": 2.063, "its_metals": "Zn at 2.23 Å (4 O)", "other_H_Å": 0.751, "Bader_charge_e": 0.03}, {"nearest_O_Å": 2.109, "other_H_Å": 0.751, "Bader_charge_e": -0.05}]}, "end_over_the_start_eV": {"r²SCAN": 0.04, "HSE06": 0.03, "DD-PBE0": 0.03, "HISS": 0.01, "HSE06, relaxed": 0.03}, "barrier_eV": {"r²SCAN": 0.76, "HSE06": 0.76, "DD-PBE0": 0.77, "HISS": 0.8, "HSE06, relaxed": 0.76}, "barrier's_range_across_methods": {"eV": 0.04, "percent_of_their_mean": 5}, "zero-point_change_eV": 0.02, "rates": {"100 °C": {"prefactor_THz": 1.3, "log10_of_the_rate_per_second": {"r²SCAN": 1.9, "HSE06": 1.8, "DD-PBE0": 1.7, "HISS": 1.4, "HSE06, relaxed": 1.8}, "range_in_decades": 0.5, "H's_rate_over_D's": 1.3}, "250 °C": {"prefactor_THz": 1.4, "log10_of_the_rate_per_second": {"r²SCAN": 4.8, "HSE06": 4.8, "DD-PBE0": 4.7, "HISS": 4.5, "HSE06, relaxed": 4.8}, "range_in_decades": 0.4, "H's_rate_over_D's": 1.3}, "400 °C": {"prefactor_THz": 1.4, "log10_of_the_rate_per_second": {"r²SCAN": 6.5, "HSE06": 6.4, "DD-PBE0": 6.4, "HISS": 6.2, "HSE06, relaxed": 6.4}, "range_in_decades": 0.3, "H's_rate_over_D's": 1.4}}}]}], "note_on_the_runs": "A run of rough relaxations has up to four, with the time of all and the steps of the longest.", "run_times": ["rough r²SCAN relaxations of a search, in our DFT code, 9 runs (152 atoms): 124 to 784 s each on 4 vCPUs (AMD EPYC, Intel Xeon).", "rough r²SCAN bands, with their saddles and descents, in our DFT code, 28 runs (152 atoms): 101 to 2,722 s each on 8 vCPUs (AMD EPYC, Intel Xeon).", "rough r²SCAN bands, with their saddles and descents, in our DFT code, 2 runs (152 atoms): 1,592 to 2,229 s each on 4 vCPUs (AMD EPYC).", "r²SCAN saddle search and single point, in our DFT code, 3 runs (152 atoms): 481 to 528 s each on 8 vCPUs (Intel Xeon).", "single points in HSE06, DD-PBE0, HISS, with the search for lower states, in our DFT code, 6 runs (152 atoms): 40 to 63 s each on one H100.", "HSE06 saddle search and single point, in our DFT code, 3 runs (152 atoms): 23 to 26 s each on one H100.", "r²SCAN relaxation and single point, in our DFT code, 3 runs (152 atoms): 291 to 523 s each on 8 vCPUs (Intel Xeon).", "HSE06 relaxation and single point, in our DFT code, 3 runs (152 atoms): 23 to 26 s each on one H100.", "the whole cell's rough r²SCAN force constants, by finite differences, in our DFT code, 4 runs (152 atoms): 146 to 194 s each on one H100."]}